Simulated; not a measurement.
{"material": "P-6m2 LiPd(10-10) on Pnma LaYO₃(100)", "family": "metals on semiconductors and insulators", "design": {"substrate": "LaYO3", "film": "LiPd", "fit": 1}, "method": "One abrupt interface between two stoichiometric slabs in vacuum, at 0 K, with the film strained to the substrate. Indices are on the axes of each space group's standard setting. Each crystal was relaxed beforehand in r²SCAN+rVV10 in VASP. The learned potential PET-MAD ranked its faces and endings, and with D3 chose the arrangement, and but for magnetic metals and some other magnets set the film's thinning and inner displacements and each slab's far face, which DFT holds as they are. r²SCAN+rVV10 in our DFT code (PAW, 480 eV, dipole correction) relaxed up to 6 Å on each side of the interface, and the same atoms of each slab alone, for up to three pairs of endings. The values are those of the pair with the highest work of separation less the cost of its two cuts, which is the potential's less what the bare slabs gain in DFT. Band edges are those of the unstrained bulk crystals in HSE06, plus any spin–orbit shift from r²SCAN in VASP, lined up by the atoms' potentials in each slab's middle, and followed to the interface along any field there.", "check_against_measurements": {"summary": "The barriers were compared with published measurements on 249 pairs, whatever face was measured and with a pair's two barriers related by its measured gap, and were 0.45 eV off for electrons and 0.53 for holes (root mean square), with the largest misses on wide gaps. Their differences between two substrates under one metal beat predicting none, though for electrons only narrowly without the gaps of over 5 eV, but those between two metals on one substrate didn't: they were 0.44 eV off against 0.38, though 70% of those measured at 0.2 eV or more had the right sign. The works were compared with those of 62 pairs, mostly from liquid drops on ceramics or glass and then raised by 28% (the median by which the solid metals' calculated surface energies exceed their liquids' measured surface tensions), and were 0.76 J/m² too high on average, most of all on nitrides, SiC and diamond, and their differences were worse than predicting none (1.04 against 0.54 J/m²). The dipole is unchecked. Where two metals' barriers were calculated to differ by 0.65 eV or more, the measured difference was typically a third of that, so a ranking of metals is the calculation's, and may not hold in real contacts. The 25 electron barriers that were calculated at 0.6 eV or less, with 1.5 eV or more for holes, were 0.5 eV too low on average. About a fifth of the library was added after this comparison: most of its magnets, ordered alloys and semimetals, every crystal of over 24 atoms, and those with Pr, Nd or a noble gas. Eleven electron barriers with those metals, seven of them Cr's, were then 0.77 eV off, or 0.43 without Cr on BN, which was 2.2 eV too low. Three more were stopped unfinished.", "properties": {"electron barrier": {"bar": "missed, with an error in a change of substrate of 0.63 eV, against a bar of 0.40 and 1.31 for predicting no change", "least_change_taken_as_resolved": "0.65 eV"}, "hole barrier": {"bar": "missed, with an error in a change of substrate of 0.80 eV, against a bar of 0.40 and 1.71 for predicting no change", "least_change_taken_as_resolved": "0.8 eV"}}, "failed": {"a barrier's change between two metals on one substrate": "an error of 0.44 eV, against a bar of 0.40 and 0.38 for predicting no change", "work of separation": "an error in a change of 1.04 J/m², against a bar of 0.45 and 0.54 for predicting no change"}}, "known_limit": "Against measurements of liquid metals on crystals with a gap, this method's works of separation did worse than predicting no change. They are those of ideal, clean faces, and can be many times the measured ones, above all on diamond, SiC and nitrides.", "warnings": ["Nothing tests how far the two crystals would react in time, or whether this interface could be grown. Other faces, endings or oxygen contents can give very different values."], "substrate": {"formula": "LaYO3", "space_group": "Pnma", "lattice_lengths_A": [6.075, 8.487, 5.868], "face": "(100)", "cells_in_the_ending": 1, "outer_planes_before_relaxing": "O₂, LaO at 0.8 Å, Y₂ at 1.2 Å, LaO at 1.5 Å", "on_the_relaxed_bare_face": "each element's outermost atom lies at a depth of 0.0 Å for O, 0.7 Å for La and 0.8 Å for Y", "hse06_gap_eV": 6.36, "r2scan_rvv10_gap_without_spin_orbit_coupling_eV": 4.99, "spin_orbit_coupling_included": true, "bare_ionisation_energy_eV": 6.53, "bare_electron_affinity_eV": 0.17}, "film": {"formula": "LiPd", "space_group": "P-6m2", "lattice_lengths_A": [2.76, 2.76, 4.127], "face": "(10-10)", "cells_in_the_ending": 1, "outer_planes_before_relaxing": "Pd, Li at 0.8 Å, Pd at 2.4 Å", "on_the_relaxed_bare_face": "each element's outermost atom lies at a depth of 0.0 Å for Pd and 0.5 Å for Li", "note": "The lattice lengths are the unstrained crystal's, and the bare levels the strained film's.", "bare_work_function_eV": 4.6}, "fit": "9 cells of LiPd(10-10) on 2 of LaYO₃(100), with [1-21-6] along [010], in 99.6 Å² and 210 atoms; the film is strained by +0.6% and −3.4% in the plane and +0.7% along its normal", "values": {"electron_barrier_eV": 2.95, "hole_barrier_eV": 3.41, "work_of_separation_J_per_m2": 1.49, "shortest_distance_across_A": 1.95, "interface_dipole_eV": 1.48}, "standard_errors": {}, "definitions": {"electron_barrier_eV": "The substrate's conduction edge less the Fermi level.", "hole_barrier_eV": "The Fermi level less the substrate's valence edge.", "work_of_separation_J_per_m2": "The energy to part the interface into two relaxed slabs, with the film still strained.", "shortest_distance_across_A": "The shortest distance between an atom of the substrate and one of the film.", "interface_dipole_eV": "How far joining raises the film's levels against the substrate's, from where a common vacuum level puts them."}, "search": ["the learned potential PET-MAD, with D3's dispersion, relaxed 32 placings, and has a work of separation of 1.65 J/m² for this one", "LaYO₃ ends, before relaxing and in one cell of its face, in O₂, LaO at 0.8 Å, Y₂ at 1.2 Å, LaO at 1.5 Å", "LiPd ends, before relaxing and in one cell of its face, in Pd, Li at 0.8 Å, Pd at 2.4 Å"], "other_endings": [], "bonding": "shortest distance across 1.95 Å (Li–O, the film's atom first); contacts within 1.17 times their covalent radii and 0.7 Å of both atoms' shortest: Li–O 4.0 per nm² at 1.95–2.03 Å, Pd–O 6.0 per nm² at 2.09–2.38 Å, Pd–Y 4.0 per nm² at 2.85–3.51 Å, Pd–La 3.0 per nm² at 2.89–3.22 Å, Li–La 2.0 per nm² at 3.38–3.47 Å, Li–Y 2.0 per nm² at 3.39–3.47 Å", "structure": {"cell_A": [[0.0, 8.487, 0.0], [-11.735, 0.0, 0.0], [0.0, 0.0, 43.2]], "symbols": "O O O La Y Y La O O O O O O La Y Y La O O O O O O La Y Y La O O O O O O La Y Y La O O O O O O La Y Y La O O O O O O La Y Y La O O O O O O La Y Y La O O O O O O La Y Y La O O O O O O La Y Y La O O O O O O La Y Y La O O O O O O La Y Y La O O O O O O La Y Y La O O O Li Pd Li Pd Li Pd Li Pd Li Pd Li Pd Li Pd Li Pd Li Pd Li Pd Li Pd Li Pd Li Pd Li Pd Li Pd Li Pd Li Pd Li Pd Li Pd Li Pd Li Pd Li Pd Li Pd Li Pd Li Pd Li Pd Li Pd Li Pd Li Pd Li Pd Li Pd Li Pd Li Pd Li Pd Li Pd Li Pd Li Pd Li Pd Li Pd Li Pd Li Pd Li Pd Li Pd Li Pd Li Pd", "substrate_atoms": 120, "positions_from_the_learned_potential_A": [[-0.75, 4.11, 7.08], [-0.75, 0.13, 7.08], [-3.59, 2.12, 7.54], [-5.92, 6.36, 7.73], [-2.77, 0.1, 7.94], [-2.77, 4.14, 7.94], [-11.67, 2.12, 8.03], [-2.29, 6.36, 8.15], [-4.6, 4.88, 9.1], [-4.6, 7.86, 9.1], [-1.86, 3.69, 9.81], [-1.86, 0.55, 9.81], [-5.1, 2.12, 10.49], [-3.07, 6.37, 10.57], [-5.84, 0.01, 10.89], [-5.84, 4.23, 10.89], [-2.85, 2.12, 11.25], [-0.72, 6.37, 11.19], [-4.06, 4.83, 12.1], [-4.06, 7.9, 12.1], [-1.13, 3.66, 12.78], [-1.13, 0.59, 12.78], [-3.7, 2.12, 13.59], [-5.77, 6.37, 13.65], [-2.93, 0.0, 13.96], [-2.93, 4.24, 13.96], [-0.09, 2.12, 14.26], [-2.17, 6.37, 14.32], [-4.74, 4.83, 15.13], [-4.74, 7.9, 15.13], [-1.81, 3.66, 15.81], [-1.81, 0.59, 15.81], [-5.1, 2.12, 16.63], [-3.03, 6.37, 16.69], [-5.87, 0.0, 16.99], [-5.87, 4.24, 16.99], [-2.84, 2.12, 17.29], [-0.76, 6.37, 17.36], [-4.06, 4.83, 18.17], [-4.06, 7.9, 18.17], [-1.13, 3.66, 18.85], [-1.13, 0.59, 18.85], [-3.66, 2.12, 19.73], [-5.77, 6.36, 19.71], [-2.92, 0.0, 20.02], [-2.92, 4.23, 20.05], [-0.09, 2.14, 20.34], [-2.16, 6.36, 20.37], [-4.7, 4.89, 21.25], [-4.75, 7.9, 21.21], [-1.75, 3.6, 21.9], [-1.76, 0.44, 21.96], [-5.23, 2.13, 22.72], [-2.89, 6.44, 22.72], [-5.89, 8.41, 23.04], [-5.79, 4.33, 23.07], [-3.0, 2.02, 23.26], [-0.58, 6.32, 23.34], [-3.8, 4.78, 24.14], [-3.88, 8.2, 24.01], [-6.62, 4.11, 7.08], [-6.62, 0.13, 7.08], [-9.45, 2.12, 7.54], [-0.05, 6.36, 7.73], [-8.63, 0.1, 7.94], [-8.63, 4.14, 7.94], [-5.81, 2.12, 8.03], [-8.16, 6.36, 8.15], [-10.47, 4.88, 9.1], [-10.47, 7.86, 9.1], [-7.73, 3.69, 9.81], [-7.73, 0.55, 9.81], [-10.96, 2.12, 10.49], [-8.94, 6.37, 10.57], [-11.71, 0.01, 10.89], [-11.7, 4.23, 10.89], [-8.71, 2.12, 11.25], [-6.59, 6.37, 11.19], [-9.93, 4.83, 12.1], [-9.93, 7.9, 12.1], [-6.99, 3.66, 12.78], [-6.99, 0.59, 12.78], [-9.56, 2.12, 13.59], [-11.64, 6.37, 13.65], [-8.8, 0.0, 13.96], [-8.8, 4.24, 13.96], [-5.96, 2.12, 14.26], [-8.04, 6.37, 14.32], [-10.61, 4.83, 15.13], [-10.61, 7.9, 15.13], [-7.68, 3.66, 15.81], [-7.68, 0.59, 15.81], [-10.97, 2.12, 16.63], [-8.89, 6.37, 16.69], [0.0, 0.0, 16.99], [0.0, 4.24, 16.99], [-8.71, 2.12, 17.29], [-6.63, 6.37, 17.36], [-9.93, 4.83, 18.17], [-9.93, 7.9, 18.17], [-6.99, 3.66, 18.85], [-6.99, 0.59, 18.85], [-9.54, 2.12, 19.67], [-11.64, 6.35, 19.74], [-8.8, 0.0, 20.02], [-8.79, 4.24, 20.02], [-6.0, 2.12, 20.36], [-8.05, 6.37, 20.38], [-10.69, 4.74, 21.16], [-10.59, 7.87, 21.27], [-7.52, 3.65, 21.79], [-7.6, 0.62, 21.81], [-10.98, 2.08, 22.61], [-8.93, 6.38, 22.69], [-11.63, 8.48, 23.16], [-11.68, 4.18, 23.12], [-8.74, 2.18, 23.27], [-6.7, 6.36, 23.47], [-9.56, 4.41, 23.73], [-9.56, 8.25, 24.06], [-7.45, 6.64, 36.12], [-5.49, 8.06, 35.12], [-6.14, 6.17, 33.59], [-6.79, 0.05, 32.74], [-7.44, 6.65, 31.16], [-5.5, 8.03, 30.36], [-6.14, 6.18, 28.29], [-6.78, 0.11, 28.01], [-4.69, 5.81, 25.55], [-5.39, 8.22, 25.84], [-10.05, 7.59, 36.12], [-8.1, 0.52, 35.12], [-8.75, 7.12, 33.59], [-9.4, 0.99, 32.74], [-10.05, 7.59, 31.16], [-8.1, 0.5, 30.37], [-8.7, 7.11, 28.53], [-9.42, 0.95, 28.04], [-7.25, 6.55, 25.34], [-8.04, 0.46, 25.68], [-8.75, 2.87, 36.12], [-6.79, 4.29, 35.12], [-7.44, 2.4, 33.59], [-8.09, 4.76, 32.74], [-8.75, 2.87, 31.16], [-6.8, 4.32, 30.38], [-7.47, 2.39, 28.82], [-8.15, 4.76, 28.05], [-6.14, 1.95, 26.28], [-6.83, 4.18, 25.81], [-0.93, 0.04, 36.12], [-10.7, 1.46, 35.12], [-11.35, 8.06, 33.59], [-0.27, 1.93, 32.74], [-0.92, 0.05, 31.16], [-10.7, 1.46, 30.39], [-11.32, 8.04, 28.77], [-0.26, 1.96, 28.06], [-9.96, 7.51, 25.8], [-10.7, 1.54, 25.74], [-11.36, 3.81, 36.12], [-9.4, 5.23, 35.12], [-10.05, 3.34, 33.59], [-10.7, 5.7, 32.74], [-11.35, 3.82, 31.16], [-9.42, 5.26, 30.35], [-10.09, 3.37, 28.77], [-10.72, 5.76, 27.93], [-8.7, 2.76, 26.55], [-9.45, 4.95, 25.71], [-3.54, 0.99, 36.12], [-1.58, 2.4, 35.12], [-2.23, 0.51, 33.59], [-2.88, 2.88, 32.74], [-3.53, 0.99, 31.16], [-1.57, 2.4, 30.39], [-2.18, 0.49, 28.77], [-2.84, 2.88, 28.06], [-0.73, 0.05, 26.47], [-1.54, 2.37, 25.65], [-2.23, 4.76, 36.12], [-0.27, 6.17, 35.12], [-0.92, 4.29, 33.59], [-1.58, 6.65, 32.74], [-2.23, 4.76, 31.16], [-0.27, 6.18, 30.35], [-0.97, 4.34, 28.75], [-1.56, 6.63, 27.93], [-11.52, 3.88, 26.45], [-0.31, 6.2, 25.54], [-6.14, 1.93, 36.12], [-4.18, 3.34, 35.12], [-4.83, 1.46, 33.59], [-5.49, 3.82, 32.74], [-6.14, 1.93, 31.16], [-4.18, 3.36, 30.39], [-4.82, 1.45, 28.78], [-5.53, 3.74, 28.1], [-3.53, 1.12, 26.51], [-4.2, 3.42, 25.85], [-4.84, 5.7, 36.12], [-2.88, 7.12, 35.12], [-3.53, 5.23, 33.59], [-4.18, 7.59, 32.74], [-4.84, 5.7, 31.16], [-2.86, 7.09, 30.37], [-3.57, 5.22, 28.53], [-4.13, 7.6, 28.09], [-2.37, 4.88, 25.59], [-2.74, 7.48, 25.71]], "relaxed_positions_A": [[-0.75, 4.11, 7.08], [-0.75, 0.13, 7.08], [-3.59, 2.12, 7.54], [-5.92, 6.36, 7.73], [-2.77, 0.1, 7.94], [-2.77, 4.14, 7.94], [-11.67, 2.12, 8.03], [-2.29, 6.36, 8.15], [-4.6, 4.88, 9.1], [-4.6, 7.86, 9.1], [-1.86, 3.69, 9.81], [-1.86, 0.55, 9.81], [-5.1, 2.12, 10.49], [-3.07, 6.37, 10.57], [-5.84, 0.01, 10.89], [-5.84, 4.23, 10.89], [-2.85, 2.12, 11.25], [-0.72, 6.37, 11.19], [-4.06, 4.83, 12.1], [-4.06, 7.9, 12.1], [-1.13, 3.66, 12.78], [-1.13, 0.59, 12.78], [-3.7, 2.12, 13.59], [-5.77, 6.37, 13.65], [-2.93, 0.0, 13.96], [-2.93, 4.24, 13.96], [-0.09, 2.12, 14.26], [-2.17, 6.37, 14.32], [-4.74, 4.83, 15.13], [-4.74, 7.9, 15.13], [-1.81, 3.66, 15.81], [-1.81, 0.59, 15.81], [-5.1, 2.12, 16.63], [-3.03, 6.37, 16.69], [-5.87, 0.0, 16.99], [-5.87, 4.24, 16.99], [-2.84, 2.12, 17.29], [-0.76, 6.37, 17.36], [-4.06, 4.83, 18.17], [-4.06, 7.9, 18.17], [-1.13, 3.66, 18.85], [-1.13, 0.59, 18.85], [-3.66, 2.12, 19.74], [-5.78, 6.36, 19.73], [-2.92, 0.0, 20.02], [-2.92, 4.23, 20.05], [-0.09, 2.14, 20.34], [-2.17, 6.36, 20.36], [-4.7, 4.87, 21.25], [-4.75, 7.93, 21.21], [-1.75, 3.59, 21.89], [-1.76, 0.44, 21.96], [-5.24, 2.15, 22.74], [-2.89, 6.46, 22.72], [-5.88, 8.43, 23.05], [-5.79, 4.34, 23.1], [-3.0, 2.02, 23.25], [-0.57, 6.31, 23.33], [-3.8, 4.81, 24.14], [-3.87, 8.23, 24.01], [-6.62, 4.11, 7.08], [-6.62, 0.13, 7.08], [-9.45, 2.12, 7.54], [-0.05, 6.36, 7.73], [-8.63, 0.1, 7.94], [-8.63, 4.14, 7.94], [-5.81, 2.12, 8.03], [-8.16, 6.36, 8.15], [-10.47, 4.88, 9.1], [-10.47, 7.86, 9.1], [-7.73, 3.69, 9.81], [-7.73, 0.55, 9.81], [-10.96, 2.12, 10.49], [-8.94, 6.37, 10.57], [-11.71, 0.01, 10.89], [-11.7, 4.23, 10.89], [-8.71, 2.12, 11.25], [-6.59, 6.37, 11.19], [-9.93, 4.83, 12.1], [-9.93, 7.9, 12.1], [-6.99, 3.66, 12.78], [-6.99, 0.59, 12.78], [-9.56, 2.12, 13.59], [-11.64, 6.37, 13.65], [-8.8, 0.0, 13.96], [-8.8, 4.24, 13.96], [-5.96, 2.12, 14.26], [-8.04, 6.37, 14.32], [-10.61, 4.83, 15.13], [-10.61, 7.9, 15.13], [-7.68, 3.66, 15.81], [-7.68, 0.59, 15.81], [-10.97, 2.12, 16.63], [-8.89, 6.37, 16.69], [0.0, 0.0, 16.99], [0.0, 4.24, 16.99], [-8.71, 2.12, 17.29], [-6.63, 6.37, 17.36], [-9.93, 4.83, 18.17], [-9.93, 7.9, 18.17], [-6.99, 3.66, 18.85], [-6.99, 0.59, 18.85], [-9.54, 2.12, 19.68], [-11.64, 6.35, 19.74], [-8.8, 0.01, 20.02], [-8.79, 4.23, 20.02], [-5.99, 2.13, 20.37], [-8.05, 6.37, 20.37], [-10.68, 4.73, 21.16], [-10.59, 7.88, 21.26], [-7.53, 3.68, 21.82], [-7.6, 0.63, 21.81], [-10.98, 2.07, 22.61], [-8.94, 6.35, 22.69], [-11.62, 8.47, 23.16], [-11.69, 4.17, 23.12], [-8.75, 2.17, 23.27], [-6.7, 6.38, 23.42], [-9.6, 4.41, 23.75], [-9.58, 8.22, 24.05], [-7.43, 6.63, 36.21], [-5.47, 8.05, 35.2], [-6.12, 6.16, 33.68], [-6.77, 0.04, 32.82], [-7.42, 6.64, 31.25], [-5.48, 8.02, 30.42], [-6.12, 6.17, 28.43], [-6.77, 0.09, 28.05], [-4.66, 5.78, 25.62], [-5.38, 8.21, 25.85], [-10.04, 7.58, 36.21], [-8.08, 0.5, 35.2], [-8.73, 7.11, 33.68], [-9.38, 0.98, 32.82], [-10.03, 7.58, 31.25], [-8.07, 0.48, 30.44], [-8.68, 7.11, 28.61], [-9.4, 0.95, 28.1], [-7.22, 6.56, 25.3], [-8.03, 0.48, 25.69], [-8.73, 2.86, 36.21], [-6.77, 4.28, 35.2], [-7.42, 2.39, 33.68], [-8.08, 4.75, 32.82], [-8.73, 2.86, 31.25], [-6.79, 4.31, 30.46], [-7.44, 2.39, 28.88], [-8.12, 4.75, 28.12], [-6.12, 1.94, 26.34], [-6.79, 4.19, 25.88], [-0.91, 0.03, 36.21], [-10.68, 1.45, 35.2], [-11.33, 8.05, 33.68], [-0.25, 1.92, 32.82], [-0.9, 0.03, 31.25], [-10.68, 1.45, 30.46], [-11.31, 8.03, 28.83], [-0.24, 1.96, 28.11], [-9.94, 7.51, 25.84], [-10.7, 1.55, 25.76], [-11.34, 3.8, 36.21], [-9.38, 5.22, 35.2], [-10.03, 3.33, 33.68], [-10.68, 5.69, 32.82], [-11.34, 3.81, 31.25], [-9.4, 5.25, 30.42], [-10.06, 3.36, 28.83], [-10.7, 5.75, 28.01], [-8.69, 2.77, 26.59], [-9.38, 4.97, 25.75], [-3.52, 0.98, 36.21], [-1.56, 2.39, 35.2], [-2.21, 0.5, 33.68], [-2.86, 2.87, 32.82], [-3.51, 0.98, 31.25], [-1.54, 2.4, 30.46], [-2.17, 0.49, 28.85], [-2.84, 2.86, 28.13], [-0.73, 0.06, 26.52], [-1.53, 2.41, 25.71], [-2.21, 4.75, 36.21], [-0.25, 6.16, 35.2], [-0.9, 4.28, 33.68], [-1.56, 6.64, 32.82], [-2.21, 4.75, 31.25], [-0.26, 6.17, 30.42], [-0.95, 4.33, 28.81], [-1.54, 6.64, 27.99], [-11.47, 3.89, 26.49], [-0.29, 6.2, 25.58], [-6.12, 1.92, 36.21], [-4.16, 3.33, 35.2], [-4.82, 1.45, 33.68], [-5.47, 3.81, 32.82], [-6.12, 1.92, 31.25], [-4.16, 3.34, 30.47], [-4.82, 1.44, 28.85], [-5.48, 3.75, 28.17], [-3.49, 1.1, 26.55], [-4.18, 3.37, 25.87], [-4.82, 5.69, 36.21], [-2.86, 7.11, 35.2], [-3.51, 5.22, 33.68], [-4.16, 7.58, 32.82], [-4.82, 5.69, 31.25], [-2.84, 7.08, 30.43], [-3.53, 5.22, 28.61], [-4.12, 7.59, 28.13], [-2.36, 4.88, 25.57], [-2.73, 7.47, 25.73]], "largest_force_eV_per_A": 0.012}, "run_times": ["structure search with the learned potential PET-MAD and D3 (210 atoms): 358 s on 16 vCPUs (AMD EPYC).", "r²SCAN+rVV10 potentials and edges of a bulk crystal in our DFT code (20 atoms): 8 s on 16 vCPUs (AMD EPYC).", "HSE06 band edges of a bulk crystal in our DFT code (20 atoms): 29 s on 60 vCPUs (AMD EPYC).", "r²SCAN+rVV10 relaxation of a slab in our DFT code, 3 runs (90 to 210 atoms): 104 to 1,560 s each on 16 vCPUs (Intel Xeon).", "r²SCAN+rVV10 single point of a slab in our DFT code (210 atoms): 435 s on 60 vCPUs (AMD EPYC).", "r²SCAN+rVV10 single point of a slab in our DFT code, 2 runs (90 to 120 atoms): 112 to 187 s each on 16 vCPUs (Intel Xeon)."]}